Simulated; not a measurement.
{"property": "energy of a planar fault", "host": "AlSb", "host_structure": "zinc-blende", "fault": "antiphase boundary on (1 1 0)", "condition": "10×10²⁰ free holes per cm³", "series": ["The antiphase boundary on (1 1 0) in zinc-blende AlSb, by free carriers"], "definition": "The energy is the excess over the perfect crystal, for each unit of the fault's area. The two elements change places across the boundary, so that as built like atoms bond, as many of each. The carriers have a uniform background of opposite charge in place of dopants, in the neutral crystal's lattice. The smearing weakens their binding, and a deep level can draw only on the carriers of this short cell.", "method": "r²SCAN, with plane waves and PAW, in a periodic cell of 56 atoms with no vacuum, and two boundaries in its 61 Å. Its structure was searched for in the unstrained neutral crystal. The learned potential PET-MAD relaxed 4 shaken starts, and 4 in cells doubled in the plane. r²SCAN relaxed the ideal structure, the potential's lowest and a shake of the best, with the atoms and the cell's third vector free. No atom was added or removed. The best was then shaken and relaxed again with the free carriers, so a quite different form that this favours would be missed. The plane waves faded out smoothly about a cutoff of 300 eV, with Gaussian smearing of 0.1 eV, and energies are taken to zero width. It was relaxed on 12×8×1 k-points, and its energy is on 23×17×2. The DFT code's search for lower electronic states ran on each final structure, and included magnetic ones. HSE06, PBEsol and LDA repeated it as single points on r²SCAN's structures, at 300, 300 and 300 eV. The structures were scaled by 0.997 for PBEsol and 0.989 for LDA, which brings the pure host to that functional's own volume. HSE06 took the coarser mesh, and its energies add r²SCAN's change from that to the finer one. There is no spin–orbit coupling, and no vibration or temperature. Neighbours are listed out to 3.26 Å, or to 1.22 times the nearest one's distance if that is more.", "known_errors": "Boundaries of this sort haven't been checked against measurements. Cells half as long again moved 14 faults' energies by 1.2 mJ/m² (0.5%) on average, and at most by 9 (2.5%). A search with about three times the starts changed none of 19 boundaries drawn at random. The effect of strain or of carriers hasn't been checked against measurements.", "fault_energy_mJ_per_m2": {"r2SCAN": 378, "HSE06": 359, "PBEsol": 336, "LDA": 353}, "agreement": "The methods agree on the sign. They span 42, or 12% of their mean size.", "at_the_fault_r2SCAN": {"energy_for_each_cell_of_the_plane_meV": 636.5, "area_of_that_cell_ang2": 26.99, "on_the_coarser_mesh_mJ_per_m2": 376, "expansion_along_the_normal_ang": 0.031, "nearest_inequivalent_atoms": [{"element": "Sb", "height_ang": -5.47, "neighbours_ang": "3 Al at 2.669, 1 Al at 2.688"}, {"element": "Al", "height_ang": -3.33, "neighbours_ang": "3 Sb at 2.666, 1 Sb at 2.709"}, {"element": "Sb", "height_ang": -3.29, "neighbours_ang": "2 Al at 2.666, 1 Al at 2.672, 1 Al at 2.686"}, {"element": "Sb", "height_ang": -1.17, "neighbours_ang": "2 Al at 2.683, 1 Al at 2.709, 1 Sb at 2.822"}, {"element": "Al", "height_ang": -1.05, "neighbours_ang": "1 Al at 2.575, 1 Sb at 2.672, 2 Sb at 2.683"}]}, "perfect_crystal_r2SCAN": {"space_group": "F-43m (216)", "unstrained_cell_to_which_the_indices_refer": {"a_ang": 6.178, "b_ang": 6.178, "c_ang": 6.178, "alpha": 90.0, "beta": 90.0, "gamma": 90.0}, "bulk_modulus_at_fixed_shape_and_sites_GPa": 56, "unstrained_gap_eV": 1.5, "atoms": [{"element": "Al", "neighbours_ang": "4 Sb at 2.675", "bader_charge_e": 1.83}, {"element": "Sb", "neighbours_ang": "4 Al at 2.675", "bader_charge_e": -1.77}]}, "structure_r2SCAN": {"space_group": "Pnnm (58)", "cell_ang": [[4.368, 0.0, 0.0], [0.0, 6.178, 0.0], [0.0, 0.0, 61.22]], "atoms_ang": ["Al 2.184 3.117 1.065", "Sb 0.000 4.663 1.068", "Al 0.000 0.029 3.250", "Sb 2.184 1.574 3.251", "Al 2.184 3.121 5.428", "Sb 0.000 4.664 5.439", "Al 0.000 0.038 7.612", "Sb 2.184 1.577 7.619", "Al 2.184 3.135 9.783", "Sb 0.000 4.670 9.810", "Al 0.000 0.083 11.951", "Sb 2.184 1.610 11.994", "Al 2.184 3.069 14.232", "Sb 0.000 4.622 14.107", "Sb 0.000 0.017 16.451", "Al 2.184 1.569 16.326", "Sb 2.184 3.028 18.564", "Al 0.000 4.556 18.607", "Sb 0.000 -0.032 20.748", "Al 2.184 1.503 20.775", "Sb 2.184 3.061 22.939", "Al 0.000 4.600 22.947", "Sb 0.000 -0.026 25.120", "Al 2.184 1.517 25.130", "Sb 2.184 3.064 27.308", "Al 0.000 4.609 27.308", "Sb 0.000 -0.025 29.490", "Al 2.184 1.521 29.493", "Sb 2.184 3.064 31.678", "Al 0.000 4.610 31.675", "Sb 0.000 -0.025 33.861", "Al 2.184 1.520 33.860", "Sb 2.184 3.063 36.049", "Al 0.000 4.606 36.038", "Sb 0.000 -0.028 38.229", "Al 2.184 1.511 38.221", "Sb 2.184 3.057 40.420", "Al 0.000 4.592 40.393", "Sb 0.000 -0.061 42.604", "Al 2.184 1.467 42.561", "Sb 2.184 3.106 44.717", "Al 0.000 4.658 44.842", "Al 0.000 -0.020 46.936", "Sb 2.184 1.533 47.061", "Al 2.184 3.172 49.217", "Sb 0.000 4.699 49.174", "Al 0.000 0.046 51.385", "Sb 2.184 1.581 51.358", "Al 2.184 3.127 53.557", "Sb 0.000 4.666 53.549", "Al 0.000 0.032 55.740", "Sb 2.184 1.575 55.730", "Al 2.184 3.118 57.918", "Sb 0.000 4.663 57.918", "Al 0.000 0.028 60.103", "Sb 2.184 1.574 60.100"]}, "notes_on_the_results": {"doubts": ["In HSE06 the DFT code warned of excitonic_instability. That is a numerical caution on a cell with little or no gap, and not a finding."]}, "run_times": ["r²SCAN relaxation of the perfect crystal, in the DFT code (2 atoms): 8 s on 8 vCPUs (AMD EPYC).", "a search of a boundary's structures on the learned potential PET-MAD (56 atoms): 66 s on 16 vCPUs (AMD EPYC).", "r²SCAN relaxation of a fault, with single points of it and of the perfect crystal, in the DFT code (56 atoms): 586 s on 16 vCPUs (Intel Xeon).", "r²SCAN relaxation of a fault under its strain or carriers, with single points of it and of the perfect crystal, in the DFT code, in which at least one calculation stopped for want of memory (56 atoms): 1,266 s on 16 vCPUs (Intel Xeon).", "HSE06 single points on r²SCAN's structures, in the DFT code (56 atoms): 699 s on 16 vCPUs (AMD EPYC).", "PBEsol search for the perfect crystal's volume, in the DFT code (2 atoms): 4 s on 8 vCPUs (AMD EPYC).", "PBEsol single points on r²SCAN's structures, in the DFT code (56 atoms): 208 s on 32 vCPUs (AMD EPYC).", "LDA search for the perfect crystal's volume, in the DFT code (2 atoms): 4 s on 8 vCPUs (AMD EPYC).", "LDA single points on r²SCAN's structures, in the DFT code (56 atoms): 663 s on 16 vCPUs (Intel Xeon)."]}